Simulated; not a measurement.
{"formula": "Ba8Bi4Zr3O24", "space_group": "I4/mmm", "property": "orbital make-up of the electronic states", "method": {"name": "r²SCAN, with Löwdin's projections of the states", "program": "our DFT code", "known_error": "In our tests on 61 crystals, our DFT code and VASP agreed within 0.05 eV on a centre and 1 point on a share nine times in ten, but another choice of orbitals often changes a share by 10 to 60% of itself, and typically moves a centre by 0.1 eV, or by 0.3 for an early metal's d and 0.7 for a metal's p."}, "notes": ["Our DFT code projects the states on free atoms' orbitals, made orthogonal by Löwdin's method, and our own script averages over energy, so counts and shares are approximate.", "A shell's centre is the mean energy of the middle 80% of its filled states, over all its element's atoms, and its marks are the means around their 10% and 90% points. Its count includes its share of the bonds, so a formally empty shell has one too.", "What a shell has below the lowest energy that is counted, as in the 2s bands of N, O and F, is left out, so its count can be short.", "Energies are from the valence-band top, and states are counted down to −12 eV, or −17 for Ba 5p and Bi 6s. A shell may have gaps between its marks, so its centre is a mean and needn't be a level. Weight in a distant band can pull a mark far out, and the centre too.", "The shares of the highest filled and the lowest empty state are means over any states that are degenerate with them. Those within 0.3 eV can differ, since a flatter band nearby can outweigh that state.", "The rest of the states lies in shells that aren't named, such as most elements' outer s, or in no orbital, as between the atoms. Most metals' empty p shells aren't projected on, so their neighbours' counts and shares take in part of that weight.", "The empty d shell of Ba is projected on for the shares, and not for the counts.", "The d shell of Ba is wide enough to take in part of the neighbours' states, so its weight in the filled states can be too high.", "These states are calculated without spin–orbit coupling, which would split Ba 5p and Bi 6p.", "The remaining notes are on the crystal's structure and ground state.", "The gap in r²SCAN is typically 20 to 30% too narrow, by our tests."], "structure": {"cell": {"a": 8.45, "c": 16.993}, "sites": [["Ba", "16m", 0.2346, 0.2346, 0.3813], ["Bi", "4c", 0, 0.5, 0], ["Bi", "4e", 0, 0, 0.244], ["Zr", "2a", 0, 0, 0], ["Zr", "4d", 0, 0.5, 0.25], ["O", "4e", 0, 0, 0.123], ["O", "4e", 0, 0, 0.3628], ["O", "8g", 0, 0.5, 0.1272], ["O", "8i", 0.2457, 0, 0], ["O", "8j", 0.2363, 0.5, 0], ["O", "16n", 0, 0.2524, 0.2459]], "relaxed_in": "r²SCAN", "starting_structure": "a guess, made by putting other elements into another crystal's structure, and relaxing or resizing it with learned potentials"}, "values": {"filled_shells": {"Ba 5p": {"electrons_per_atom": 5.9, "centre_eV": -10.5, "lower_mark_eV": -10.8, "upper_mark_eV": -10.0}, "Bi 6s": {"electrons_per_atom": 0.9, "centre_eV": -8.34, "lower_mark_eV": -8.6, "upper_mark_eV": -7.7}, "Bi 6p": {"electrons_per_atom": 1.1, "centre_eV": -3.8, "lower_mark_eV": -4.7, "upper_mark_eV": -2.3}, "Zr 4d": {"electrons_per_atom": 1.9, "centre_eV": -2.77, "lower_mark_eV": -5.3, "upper_mark_eV": -1.6}, "O 2p": {"electrons_per_atom": 5.1, "centre_eV": -1.55, "lower_mark_eV": -4.0, "upper_mark_eV": -0.4}}, "shares_within_0.3_eV_of_the_valence_band_top_percent": {"O 2p": 96, "Ba 5d": 1, "the rest": 2}, "shares_within_0.3_eV_of_the_conduction_band_bottom_percent": {"O 2p": 42, "Bi 6s": 31, "Zr 4d": 15, "Bi 6p": 1, "Ba 5d": 1, "the rest": 11}, "shares_of_the_highest_filled_state_percent": {"O 2p": 98, "Ba 5d": 1, "the rest": 1}, "shares_of_the_lowest_empty_state_percent": {"O 2p": 39, "Bi 6s": 32, "Zr 4d": 17, "Ba 5d": 1, "Bi 6p": 1, "the rest": 10}}, "ground_state": {"method": "r²SCAN", "program": "our DFT code", "energy_above_hull_meV_per_atom": 0, "magnetic_order": "none"}, "notes_on_the_results": {"notes": ["The highest energy at which Ba 5p holds most of the states is −10.21 eV, and the next band begins 1.45 eV above that."]}, "run_times": {"this_property": ["Our DFT code, r²SCAN single point with density of states, 2 runs (39 atoms, 4×4×4 k-mesh, 8×8×8 k-mesh for the density of states): 70 to 78 s each on 16 vCPUs (AMD EPYC).", "Of these, the runs added for the analysis of the shells (methods run: r²SCAN) used 19 vCPU-minutes.", "Of these, the runs added for the analysis of the band edges (methods run: r²SCAN) used 21 vCPU-minutes.", "A calculation may also rest on runs that weren't added for it."]}}